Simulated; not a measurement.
{"formula": "Mn5S8", "space_group": "C2/m", "property": "a calculation that gave no result", "of": {"calculation": "magnetocrystalline anisotropy", "settings": {"functional": "r2SCAN", "self-consistent": false}}, "method": {"name": "magnetocrystalline anisotropy, for the crystal as relaxed in r²SCAN", "program": "dft"}, "notes": ["The remaining notes are on the crystal's structure and ground state.", "Without a U, r²SCAN can turn an insulating sulfide or selenide with moments into a metal, as r²SCAN did GaV₄S₈ in our tests, though most such metals had no gap in HSE06 either.", "r²SCAN can give a metal moments that are too large, or that the real one lacks, and can choose the wrong order.", "r²SCAN's large moments on Mn made several metals' volumes over 5% too large in our tests."], "caution": "The crystal's structure or ground state is in some doubt; see the notes after the results.", "structure": {"cell": {"a": 11.67, "b": 6.833, "c": 8.231, "beta": 133.47}, "sites": [["Mn", "2a", 0, 0, 0], ["Mn", "4h", 0, 0.2577, 0.5], ["Mn", "4i", 0.2613, 0, 0.008], ["S", "4i", 0.0192, 0, 0.3225], ["S", "4i", 0.4707, 0, 0.6709], ["S", "8j", 0.2155, 0.2463, 0.1658]], "relaxed_in": "r²SCAN", "starting_structure": "a guess, made by putting other elements into another crystal's structure, and relaxing or resizing it with learned potentials"}, "ground_state": {"method": "r²SCAN", "program": "dft", "energy_above_hull_meV_per_atom": 36, "magnetic_order": "ferrimagnetic", "kind_of_order_is_decided_in_this_method": false}, "notes_on_the_results": {"notes": ["The anisotropy is not settled, since the spins' response to spin–orbit coupling comes out unstable. An unstable response may be the method's fault, or the calculated collinear order may be no minimum.", "The remaining notes are on the crystal's structure and ground state.", "The magnetic order is undecided, since the lowest states are too close to rank with confidence.", "Against the structure on which the magnetic orders were first compared, the lowest one's relaxation strains the crystal by up to 1.6% and shifts atoms by up to 0.07 Å."]}, "run_times": {"this_calculation": ["r²SCAN single point with force-theorem magnetic anisotropy, stopped by an error, 3 runs (13 atoms, 180 k-points, spin-polarised): 54 s to 1.8 min each on 16 vCPUs (AMD EPYC), summing to 3.7 min."]}}